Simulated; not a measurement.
{"formula": "RbPb2Cl5", "space_group": "P2_1/c", "property": "the gap and the moments in a hybrid functional", "method": {"name": "a hybrid functional, starting from the crystal as relaxed in r²SCAN+rVV10", "program": "dft", "settings": {"hybrid": "B3LYP"}, "run_in": "B3LYP", "as_run": ["The DFT code calculated the crystal as relaxed in r²SCAN+rVV10, with no atom moved, in B3LYP, which has 20% exact exchange at every range, with parameters fitted to molecules."], "in_general": "Bands and any moments are made self-consistent in the hybrid from the ground state's magnetic order, with atoms held and without spin–orbit coupling. The less a crystal screens, the more exact exchange it needs. In our tests against 125 nonmagnetic solids' measured gaps, HSE06 was mostly nearer where PBE0 gave under 5 eV, which averaged 0.5 too wide. PBE0 was nearer above. Beyond 6.5 eV both fell short. The DFT code gives the levels and the moments, and our own scripts find the band edges among them.", "caveats": ["Spin–orbit coupling, which is left out, may narrow this gap. In our tests on 186 insulators with lead, pooled over methods from PBE and r²SCAN to hybrids and G₀W₀, it took 0.3 eV off the gap in the median, and up to 1.4."]}, "notes": ["The DFT code calculated the crystal as relaxed in r²SCAN+rVV10, with no atom moved, in B3LYP, which has 20% exact exchange at every range, with parameters fitted to molecules."], "values": {"band_gap_by_B3LYP_in_eV": 4.99}, "structure": {"cell": {"a": 8.969, "b": 7.933, "c": 12.452, "beta": 90.12}, "sites": [["Rb", "4e", 0.0097, 0.0602, 0.3322], ["Pb", "4e", 0.2485, 0.566, 0.4935], ["Pb", "4e", 0.4941, -0.0138, 0.6748], ["Cl", "4e", 0.0414, 0.1808, 0.0753], ["Cl", "4e", 0.2768, 0.152, 0.8102], ["Cl", "4e", 0.2712, 0.6859, 0.7212], ["Cl", "4e", 0.2825, 0.5418, 0.9985], ["Cl", "4e", 0.4569, 0.1676, 0.0966]], "relaxed_in": "r²SCAN+rVV10", "starting_structure": "a guess, made by putting other elements into another crystal's structure, and relaxing or resizing it with learned potentials"}, "notes_on_the_results": {"notes": ["Band gap (B3LYP): 4.99 eV, indirect, from Γ to a point near k = (0.05, 0.42, 0.36). The least direct gap is 5.13 eV, at a point near k = (0.05, 0.24, 0.14). Spin–orbit coupling, which is left out, may narrow this gap. In our tests on 186 insulators with lead, pooled over methods from PBE and r²SCAN to hybrids and G₀W₀, it took 0.3 eV off the gap in the median, and up to 1.4. r²SCAN+rVV10's own gap is 4.02 eV, and its least direct gap is 4.16 eV. Here k is in the reciprocal axes of the conventional cell."]}, "run_times": {"this_calculation": ["B3LYP single point with band energies (32 atoms, 8 k-points, bands at 6 k-points): 36 s on 32 vCPUs (AMD EPYC)."]}}